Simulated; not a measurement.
{"series": "Single impacts of Ar on bare Al(100), along the normal, aimed at a point 0.1 Å from the highest Al atom", "what_changes": "the impact's energy", "about": "These values are gathered from the members' own records, and the series may have further members that aren't given here. A pair of members is compared in the methods that have both. The methods disagree on it if two put it in opposite orders, each by more than any stated margin, and it's otherwise too close to tell if one is within that margin. Signs are counted likewise. A percentage is null where the mean size is within the margin. Agreement between methods doesn't show that they're right.", "quantities": [{"quantity": "the share of its energy that the projectile takes away, in %", "methods_and_checks": ["Each value is from one trajectory of a neutral atom into a slab at rest, by Born–Oppenheimer dynamics in VASP in the functional that is named. In r²SCAN this method passed our check against measured scattering and trapping of noble gases on Pt and W, which doesn't test damage or sputtering. The periodic cells are small, which can change what leaves and the damage. Such cells were tested against much larger ones with Ar, on a learned potential. Where either cell lost an atom off its top, both lost as many in about 70%. The counts of broken bonds differed by 28% of their mean. Bonds are judged by distance."], "members": [{"member": "25 eV", "note": "In r²SCAN: The Ar is reflected, and keeps 1.47 eV (5.9% of its energy). Nothing else leaves within 346 fs. Once relaxed, atoms of the slab that have moved by over 1 Å: 3 Al (the deepest began 2.1 Å beneath the host's top), of which 1 took a like atom's place. The furthest move is 3.03 Å. Bonds between its remaining atoms that are broken: 11 Al–Al. New ones: 7 Al–Al (2.77 to 2.87 Å).", "r²SCAN": 5.9}, {"member": "50 eV", "note": "In r²SCAN: The Ar is reflected, and keeps 2.46 eV (4.9% of its energy). Nothing else leaves within 319 fs. The impact reaches the slab's back, so the slab wasn't relaxed. Its own record lists a doubt.", "r²SCAN": 4.9}]}, {"quantity": "the projectile's greatest depth beneath the host's highest atom, in Å", "methods_and_checks": ["Each value is from one trajectory of a neutral atom into a slab at rest, by Born–Oppenheimer dynamics in VASP in the functional that is named. In r²SCAN this method passed our check against measured scattering and trapping of noble gases on Pt and W, which doesn't test damage or sputtering."], "members": [{"member": "25 eV", "r²SCAN": -0.41}, {"member": "50 eV", "note": "Its own record lists a doubt.", "r²SCAN": 0.27}]}, {"quantity": "the greatest kinetic energy of any of the slab's atoms, in eV", "methods_and_checks": ["Each value is from one trajectory of a neutral atom into a slab at rest, by Born–Oppenheimer dynamics in VASP in the functional that is named. In r²SCAN this method passed our check against measured scattering and trapping of noble gases on Pt and W, which doesn't test damage or sputtering."], "members": [{"member": "25 eV", "r²SCAN": 18.41}, {"member": "50 eV", "note": "Its own record lists a doubt.", "r²SCAN": 40.87}]}, {"quantity": "the potential energy at the step with the greatest force on the projectile, in eV", "methods_and_checks": ["Single points in VASP on structures from one r²SCAN trajectory for each member, counted from the slab at rest and the projectile far away. All the methods share those structures, and what an impact leaves is partly chance, so their agreement doesn't make a jump between members a trend. No such energy has been checked against a measurement."], "members": [{"member": "25 eV", "r²SCAN": 11.01, "r²SCAN+rVV10": 10.87, "PBEsol": 10.72, "RPBE": 11.61}, {"member": "50 eV", "note": "Its own record lists a doubt.", "r²SCAN": 20.99, "r²SCAN+rVV10": 20.86, "PBEsol": 20.59, "RPBE": 21.63}], "agreement": {"margin": 0.2, "all methods": {"on_each_member's_sign": {"agree": 2, "disagree": 0}, "on_each_pair's_order": {"agree": 1, "disagree": 0}}, "r²SCAN+rVV10 against r²SCAN": {"on_each_member's_sign": {"agree": 2, "disagree": 0}, "on_each_pair's_order": {"agree": 1, "disagree": 0}, "mean_difference": -0.135, "mean_absolute_difference_as_percent_of_the_mean_size": 0.8, "mean_absolute_difference_in_changes_between_members_as_percent_of_their_mean_size": 0.1}, "PBEsol against r²SCAN": {"on_each_member's_sign": {"agree": 2, "disagree": 0}, "on_each_pair's_order": {"agree": 1, "disagree": 0}, "mean_difference": -0.345, "mean_absolute_difference_as_percent_of_the_mean_size": 2.2, "mean_absolute_difference_in_changes_between_members_as_percent_of_their_mean_size": 1.1}, "RPBE against r²SCAN": {"on_each_member's_sign": {"agree": 2, "disagree": 0}, "on_each_pair's_order": {"agree": 1, "disagree": 0}, "mean_difference": 0.62, "mean_absolute_difference_as_percent_of_the_mean_size": 3.9, "mean_absolute_difference_in_changes_between_members_as_percent_of_their_mean_size": 0.4}}}]}